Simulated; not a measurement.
{"property": "local vibrational modes of a defect", "host": "α-quartz SiO₂", "formula": "SiO2", "defect": "C on a site of O paired with an interstitial H", "symbol": "C_O–H_i", "charge": "+1", "space_group_of_the_host": "P3_221", "series": ["Local modes of an interstitial H paired with another defect, in α-quartz SiO₂", "Local modes of C_O–H_i in α-quartz SiO₂, by charge", "Local modes of C_O–H_i(+1) across hosts"], "method": "Every value is calculated by DFT, and not measured, in the plane-wave PAW program VASP 6.6.1, and is in the meta-GGA r²SCAN unless it's under another method's name. The cell has 72 sites, on the lattice of r²SCAN in our DFT code, with one mean-value k-point, a cutoff of 500 eV and the PAW files C_GW_new, H_GW, O_GW_new and Si. Its charge has a uniform background, and its forces no correction for that. Each run began with a rough one in PBEsol, from neutral atoms, whose mismatch in charge can set off a BRMIX warning there. The form and spin that it starts from were the lowest at this charge in HSE06, in a search of many sites, shapes and spins in our DFT code, on an earlier build, in which this charge is stable for some Fermi levels. That leaves out states whose carrier spreads into the host's bands. Such a search misses a lower form in about 4% of cases. r²SCAN relaxed that start, and moved each light atom (H#2 and C#1) by ±0.02 Å along three axes. The other force constants began as the perfect supercell's in r²SCAN, with guessed springs for new bonds. Those that a local mode needs were then calculated, by further moves along it, until at least 95% of it lay along calculated moves. That analysis is by our own code. To compare methods, the screened hybrid HSE06 and the GGAs PBEsol and RPBE were each set to relax the defect in that cell, and to move it there along the highest of those modes, up to three (only the highest of a degenerate set), allowing for a small change in their shape. All keep that one lattice. Each method's own would change its values. A stretch's anharmonic levels solve Schrödinger's equation on r²SCAN's curve along that mode alone. That leaves out its coupling to bends, rotation and the neighbours' own motion, which matters most for H between two atoms or in a strong hydrogen bond. There is no dispersion term, spin–orbit coupling, temperature or zero-point expansion of the lattice.", "lab_check": "For modes of H, r²SCAN passed a check against 43 measured lines, mostly stretches, in Si, Ge, III–V and II–VI compounds and oxides. Taking the anharmonic fundamental where one is given, it was 3.3% off on average and 12% at worst, and its changes between defects in one host were 15% off, with the right sign in all 61 that were over 3%. Ten of those stretches have only a harmonic value, which was 5% too high on average. With the same anharmonic shifts, HSE06 was about 4% off (mostly too high), PBEsol 6% (mostly too low) and RPBE 3%. For modes of heavier atoms, r²SCAN passed a check against 45 measured lines in semiconductors, with none in an oxide. It found no mode for one. Its harmonic values of the rest were 2.0% off on average and 9% at worst, and its changes between defects in one host were 8% off, with the right sign in 269 of the 270 that were over 3%. HSE06 was about 2% off, and PBEsol and RPBE 3 to 4% too low. Over both H and heavier atoms, 45 isotope shifts were 4.6% off. Most of the measured lines were read in abstracts, reviews and tables, and no mode in a gap of the host's bands was among them.", "known_error": "In 95 defects in oxides, nitrides and other crystals with wide gaps, a cell of about twice this size changed local modes by 0.5% on average and 2.6% at most, but for one that relaxed otherwise. A 2×2×2 k-mesh changed those of about 120 defects by 0.2% on average and 3% at most. Harder PAW files at 950 eV changed 115 defects' modes by 0.5% on average and 7% at most. Moving every atom changed three defects' by at most 0.2%. A mode near a band's edge can count as local in one cell and not in another, and one can be missed if it's weakly localised, above all in a gap, or if it lies mostly on a displaced neighbour. Under 1,000 cm⁻¹ HSE06's values, which come from its forces, are now and then rough. ", "definitions": "A local mode here lies outside the perfect crystal's phonon bands (over 1% above their top, or in a gap and 2.5% clear of them), and has at least 30% of its kinetic energy on the light atoms and their neighbours. The defect's other atoms may have modes of their own, which are given apart, and only where they were calculated and lie over 2% above the bands. The point group is that of the atoms within about 3 Å of the defect, to 0.05 Å. Modes that it makes degenerate are given as one, at their mean, since the cell's shape and its k-points can split them, and can lower the point group too. Wavenumbers are harmonic unless they're called anharmonic, and are for each element's commonest isotope. Whether a mode shows in infrared absorption or Raman scattering isn't calculated. A light atom's force constants and own wavenumbers are with every other atom held, along its three principal axes, and aren't lines of a spectrum. Its quartiles are those of the wavenumbers among which its kinetic energy along that axis is shared once all atoms move. Inside the host's bands these are rough, since they rest mostly on the perfect crystal's force constants, and are no sharp lines. A small v is a vacancy.", "structure_in_r²SCAN": {"shape": "One C lies on a 2-fold site of O, with 1 H at 1.09 Å and 2 Si at 1.87 Å. One H lies between the sites, with 1 C at 1.09 Å, 3 O at 2.34 to 2.71 Å and 3 Si at 2.52 to 2.75 Å. Those two atoms are 1.09 Å apart.", "point_group": "C1", "atoms_Å": {"C#1": "0.000 0.000 0.000", "H#2": "-1.026 -0.151 -0.347", "Si#3": "0.174 1.384 1.244", "Si#4": "1.248 -1.189 -0.728"}, "largest_force_left_eV/Å": 0.008}, "electrons_in_r²SCAN": {"net_spin_μB": 0, "least_gap_within_one_spin_at_the_k_point_eV": 1.38, "energies_of_other_net_spins_above_it_unrelaxed_eV": {"2 μB": 1.11}}, "top_of_the_host's_phonon_bands_in_r²SCAN": "1226 cm⁻¹, from the force constants of a perfect cell of 144 sites. Those lack the long-range field of the longest longitudinal optical waves, which may lie higher, or in a gap. Without that field a gap among the optical bands can also close, and a mode in it then isn't listed.", "local_modes": [{"r²SCAN_wavenumber_cm⁻¹": 3116, "degeneracy": 1, "lies": "154% above the host's phonon bands", "motion": "It mainly stretches C#1–H#2.", "shares_of_its_kinetic_energy": {"H#2": 0.93, "C#1": 0.07}, "moves_for_a_longest_of_1": {"C#1": "0.08 0.01 0.03", "H#2": "-0.94 -0.13 -0.32"}, "changes_of_bonds_with_those_moves": {"C#1–H#2": 1.08}, "direction_of_H#2's_move": "71° from the c axis", "isotopes_in_r²SCAN": [{"change": "D in place of H at H#2", "wavenumber_cm⁻¹": 2287, "shift_cm⁻¹": -828.8, "ratio_of_H's_to_D's": 1.362}, {"change": "¹³C in place of ¹²C at C#1", "wavenumber_cm⁻¹": 3107, "shift_cm⁻¹": -9.0}], "anharmonic_in_r²SCAN": {"fundamental_cm⁻¹": 3001, "change_from_the_harmonic_%": -3.7, "first_overtone_cm⁻¹": 5886, "fundamental_with_D_cm⁻¹": 2225, "ratio_of_H's_to_D's": 1.349, "change_in_C#1–H#2_in_Å_and_energy_in_eV": ["-0.275 2.209", "-0.137 0.409", "0.000 0.000", "0.137 0.244", "0.275 0.774", "0.412 1.397"]}, "by_method_cm⁻¹": {"r²SCAN": 3116, "HSE06": 3137, "PBEsol": 3007, "RPBE": 3098}, "methods'_range_as_%_of_their_mean": 4.2}], "light_atoms_in_r²SCAN": [{"atom": "H#2", "neighbours_Å": {"C#1": 1.094}, "principal_axes": [{"axis": "-0.94 -0.13 -0.32", "force_constant_eV/Å²": 33.4, "own_wavenumber_cm⁻¹": 3000, "quartiles_cm⁻¹": [3120, 3120, 3120]}, {"axis": "-0.30 0.78 0.55", "force_constant_eV/Å²": 3.51, "own_wavenumber_cm⁻¹": 973, "quartiles_cm⁻¹": [850, 1070, 1080]}, {"axis": "-0.18 -0.62 0.77", "force_constant_eV/Å²": 1.42, "own_wavenumber_cm⁻¹": 619, "quartiles_cm⁻¹": [310, 720, 750]}], "harmonic_zero_point_energy_saved_by_D_meV": 80}, {"atom": "C#1", "neighbours_Å": {"H#2": 1.094, "Si#3": 1.869, "Si#4": 1.872}, "principal_axes": [{"axis": "0.93 0.15 0.35", "force_constant_eV/Å²": 42.7, "own_wavenumber_cm⁻¹": 984, "quartiles_cm⁻¹": [430, 490, 600]}, {"axis": "-0.33 0.77 0.55", "force_constant_eV/Å²": 32.6, "own_wavenumber_cm⁻¹": 859, "quartiles_cm⁻¹": [730, 850, 1080]}, {"axis": "-0.19 -0.62 0.76", "force_constant_eV/Å²": 11.1, "own_wavenumber_cm⁻¹": 502, "quartiles_cm⁻¹": [250, 310, 730]}]}], "bonds_by_method_Å": {"C#1–H#2": {"r²SCAN": 1.094, "HSE06": 1.094, "PBEsol": 1.108, "RPBE": 1.096}}, "host_crystal": {"primitive_cell_Å": ["4.9192 0.0000 0.0000", "-2.4596 4.2602 0.0000", "0.0000 0.0000 5.4160"], "supercell_matrices": {"72 sites": [[-1, -2, -1], [1, 2, -1], [2, 0, -1]]}}, "run_times": ["r²SCAN relaxation, force constants and local modes, in VASP, in the small cell (73 atoms): 1,803 s on 16 vCPUs (AMD EPYC).", "HSE06 relaxation and displacements, in VASP, in the small cell (73 atoms): 2,277 s on 16 vCPUs (AMD EPYC).", "PBEsol relaxation and displacements, in VASP, in the small cell (73 atoms): 249 s on 16 vCPUs (AMD EPYC).", "RPBE relaxation and displacements, in VASP, in the small cell (73 atoms): 327 s on 16 vCPUs (AMD EPYC).", "r²SCAN single point at another spin, in VASP, in the small cell (73 atoms): 140 s on 16 vCPUs (AMD EPYC)."]}